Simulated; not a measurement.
{"material": "Pm-3m PrHg(110) on Cmcm AgCuS(010)", "family": "metals on semiconductors and insulators", "design": {"substrate": "AgCuS", "film": "PrHg", "fit": 1}, "method": "One abrupt interface between two stoichiometric slabs in vacuum, at 0 K, with the film strained to the substrate. Indices are on the axes of each space group's standard setting. Each crystal was relaxed beforehand in r²SCAN+rVV10 in VASP. The learned potential PET-MAD ranked its faces and endings, and with D3 chose the arrangement, and but for magnetic metals and some other magnets set the film's thinning and inner displacements and each slab's far face, which DFT holds as they are. r²SCAN+rVV10 in our DFT code (PAW, 480 eV, dipole correction) relaxed up to 6 Å on each side of the interface, and the same atoms of each slab alone, for up to three pairs of endings. The values are those of the pair with the highest work of separation less the cost of its two cuts, which is the potential's less what the bare slabs gain in DFT. Band edges are those of the unstrained bulk crystals in HSE06, plus any spin–orbit shift from r²SCAN in VASP, lined up by the atoms' potentials in each slab's middle, and followed to the interface along any field there.", "check_against_measurements": {"summary": "The barriers were compared with published measurements on 249 pairs, whatever face was measured and with a pair's two barriers related by its measured gap, and were 0.45 eV off for electrons and 0.53 for holes (root mean square), with the largest misses on wide gaps. Their differences between two substrates under one metal beat predicting none, though for electrons only narrowly without the gaps of over 5 eV, but those between two metals on one substrate didn't: they were 0.44 eV off against 0.38, though 70% of those measured at 0.2 eV or more had the right sign. The works were compared with those of 62 pairs, mostly from liquid drops on ceramics or glass and then raised by 28% (the median by which the solid metals' calculated surface energies exceed their liquids' measured surface tensions), and were 0.76 J/m² too high on average, most of all on nitrides, SiC and diamond, and their differences were worse than predicting none (1.04 against 0.54 J/m²). The dipole is unchecked. Where two metals' barriers were calculated to differ by 0.65 eV or more, the measured difference was typically a third of that, so a ranking of metals is the calculation's, and may not hold in real contacts. The 25 electron barriers that were calculated at 0.6 eV or less, with 1.5 eV or more for holes, were 0.5 eV too low on average. About a fifth of the library was added after this comparison: most of its magnets, ordered alloys and semimetals, every crystal of over 24 atoms, and those with Pr, Nd or a noble gas. Eleven electron barriers with those metals, seven of them Cr's, were then 0.77 eV off, or 0.43 without Cr on BN, which was 2.2 eV too low. Three more were stopped unfinished.", "properties": {"electron barrier": {"bar": "missed, with an error in a change of substrate of 0.63 eV, against a bar of 0.40 and 1.31 for predicting no change", "least_change_taken_as_resolved": "0.65 eV"}, "hole barrier": {"bar": "missed, with an error in a change of substrate of 0.80 eV, against a bar of 0.40 and 1.71 for predicting no change", "least_change_taken_as_resolved": "0.8 eV"}}, "failed": {"a barrier's change between two metals on one substrate": "an error of 0.44 eV, against a bar of 0.40 and 0.38 for predicting no change", "work of separation": "an error in a change of 1.04 J/m², against a bar of 0.45 and 0.54 for predicting no change"}}, "known_limit": "Against measurements of liquid metals on crystals with a gap, this method's works of separation did worse than predicting no change. They are those of ideal, clean faces, and can be many times the measured ones, above all on diamond, SiC and nitrides.", "warnings": ["The 4f electrons of Pr are held in the core, as for a trivalent atom, by pslibrary's PAW files with an added f projector that was set by agreement with VASP.", "Nothing tests how far the two crystals would react in time, or whether this interface could be grown. Other faces, endings or oxygen contents can give very different values."], "caution": "Some of these results are doubtful; see the notes after them.", "substrate": {"formula": "AgCuS", "space_group": "Cmcm", "lattice_lengths_A": [3.934, 6.718, 8.112], "face": "(010)", "cells_in_the_ending": 1, "outer_planes_before_relaxing": "S, Ag₂Cu at 1.3 Å, Cu at 1.6 Å, S at 2.7 Å", "on_the_relaxed_bare_face": "each element's outermost atom lies at a depth of 0.0 Å for S, 1.0 Å for Cu and 1.4 Å for Ag", "hse06_gap_eV": 1.13, "r2scan_rvv10_gap_without_spin_orbit_coupling_eV": 0.47, "spin_orbit_coupling_included": true, "bare_ionisation_energy_eV": 5.71, "bare_electron_affinity_eV": 4.58}, "film": {"formula": "PrHg", "space_group": "Pm-3m", "lattice_lengths_A": [3.825, 3.825, 3.825], "face": "(110)", "cells_in_the_ending": 1, "outer_planes_before_relaxing": "PrHg, PrHg at 2.7 Å", "on_the_relaxed_bare_face": "each element's outermost atom lies at a depth of 0.0 Å for Pr and 0.1 Å for Hg", "note": "The lattice lengths are the unstrained crystal's, and the bare levels the strained film's.", "bare_work_function_eV": 3.35}, "fit": "3 cells of PrHg(110) on 2 of AgCuS(010), with [001] along [100], in 63.8 Å² and 114 atoms; the film is strained by +2.8% and +0.0% in the plane and −1.8% along its normal", "values": {"electron_barrier_eV": 0.6, "hole_barrier_eV": 0.53, "work_of_separation_J_per_m2": 1.83, "shortest_distance_across_A": 2.66, "interface_dipole_eV": -1.83}, "standard_errors": {"electron_barrier_eV": 0.2, "hole_barrier_eV": 0.2, "interface_dipole_eV": 0.2}, "definitions": {"electron_barrier_eV": "The substrate's conduction edge less the Fermi level.", "hole_barrier_eV": "The Fermi level less the substrate's valence edge.", "work_of_separation_J_per_m2": "The energy to part the interface into two relaxed slabs, with the film still strained.", "shortest_distance_across_A": "The shortest distance between an atom of the substrate and one of the film.", "interface_dipole_eV": "How far joining raises the film's levels against the substrate's, from where a common vacuum level puts them.", "standard_errors": "Rough allowances for tied endings, a field in a slab, charge in r²SCAN's bands or a semimetal's gap on the k-mesh. They aren't statistical, and leave out the method's own error."}, "search": ["the learned potential PET-MAD, with D3's dispersion, relaxed 32 placings, and has a work of separation of 1.86 J/m² for this one", "AgCuS ends, before relaxing and in one cell of its face, in S, Ag₂Cu at 1.3 Å, Cu at 1.6 Å, S at 2.7 Å", "PrHg ends, before relaxing and in one cell of its face, in PrHg, PrHg at 2.7 Å", "the potential has no spin, and was given La in place of Pr"], "other_endings": [], "bonding": "shortest distance across 2.66 Å (Hg–Ag, the film's atom first); contacts within 1.17 times their covalent radii and 0.7 Å of both atoms' shortest: Hg–Ag 4.7 per nm² at 2.66–2.82 Å, Pr–S 6.3 per nm² at 2.81–2.82 Å, Pr–Cu 4.7 per nm² at 3.03–3.54 Å, Pr–Ag 6.3 per nm² at 3.25–3.30 Å", "structure": {"cell_A": [[3.934, 0.0, 0.0], [0.0, 16.225, 0.0], [0.0, 0.0, 50.4]], "symbols": "S Cu Ag Ag Cu S S Cu Ag Ag Cu S S Cu Ag Ag Cu S S Cu Ag Ag Cu S S Cu Ag Ag Cu S S Cu Ag Ag Cu S S Cu Ag Ag Cu S S Cu Ag Ag Cu S S Cu Ag Ag Cu S S Cu Ag Ag Cu S S Cu Ag Ag Cu S S Cu Ag Ag Cu S S Cu Ag Ag Cu S S Cu Ag Ag Cu S Pr Hg Pr Hg Pr Hg Pr Hg Pr Hg Pr Hg Pr Hg Pr Hg Pr Hg Pr Hg Pr Hg Pr Hg Pr Hg Pr Hg Pr Hg", "substrate_atoms": 84, "positions_from_the_learned_potential_A": [[0.01, 6.08, 7.31], [1.98, 6.08, 8.36], [0.01, 4.11, 8.73], [0.01, 16.16, 8.73], [1.97, 2.01, 9.26], [0.0, 2.03, 10.01], [1.97, 6.08, 10.71], [0.01, 6.08, 11.79], [1.97, 4.08, 12.11], [1.97, 16.19, 12.12], [3.93, 2.02, 12.34], [1.97, 2.03, 13.43], [3.93, 6.08, 14.06], [1.97, 6.08, 15.15], [0.0, 4.06, 15.43], [0.0, 0.0, 15.43], [1.97, 2.03, 15.7], [0.0, 2.03, 16.79], [1.97, 6.08, 17.42], [0.0, 6.08, 18.51], [1.97, 4.06, 18.78], [1.97, 0.0, 18.78], [0.0, 2.03, 19.06], [1.97, 2.03, 20.15], [0.0, 6.08, 20.78], [1.97, 6.08, 21.87], [0.0, 4.06, 22.14], [0.0, 0.0, 22.14], [1.97, 2.03, 22.42], [0.0, 2.03, 23.51], [1.97, 6.08, 24.14], [3.93, 6.04, 25.2], [1.96, 3.96, 25.4], [1.96, 16.2, 25.59], [3.93, 2.02, 25.82], [1.96, 1.97, 26.99], [0.0, 6.7, 27.41], [1.97, 6.67, 28.35], [3.93, 4.23, 27.53], [3.93, 16.21, 29.69], [1.96, 1.71, 29.43], [3.92, 3.08, 29.8], [0.01, 14.19, 7.31], [1.98, 14.19, 8.36], [0.01, 12.23, 8.73], [0.01, 8.04, 8.73], [1.97, 10.12, 9.26], [0.0, 10.14, 10.01], [1.97, 14.2, 10.71], [0.01, 14.19, 11.79], [1.97, 12.19, 12.11], [1.97, 8.08, 12.12], [3.93, 10.14, 12.34], [1.97, 10.14, 13.43], [3.93, 14.2, 14.06], [1.97, 14.2, 15.15], [0.0, 12.17, 15.43], [0.0, 8.11, 15.43], [1.97, 10.14, 15.7], [0.0, 10.14, 16.79], [1.97, 14.2, 17.42], [0.0, 14.2, 18.51], [1.97, 12.17, 18.78], [1.97, 8.11, 18.78], [0.0, 10.14, 19.06], [1.97, 10.14, 20.15], [0.0, 14.2, 20.78], [1.97, 14.2, 21.87], [0.0, 12.17, 22.14], [0.0, 8.11, 22.14], [1.97, 10.14, 22.42], [0.0, 10.14, 23.51], [1.97, 14.2, 24.14], [3.93, 14.24, 25.25], [1.96, 12.29, 25.64], [1.97, 8.17, 25.43], [3.93, 10.2, 25.76], [1.97, 10.2, 26.8], [3.93, 14.38, 27.51], [1.96, 15.07, 28.38], [3.93, 13.25, 29.78], [0.0, 7.23, 30.01], [1.95, 9.93, 28.97], [3.92, 9.99, 30.02], [1.95, 9.4, 43.09], [3.92, 6.7, 42.95], [1.96, 6.71, 40.27], [3.93, 9.42, 40.47], [1.95, 9.42, 37.59], [3.92, 6.71, 37.59], [1.96, 6.44, 35.07], [3.93, 9.25, 34.79], [1.95, 9.31, 31.92], [3.92, 6.76, 32.68], [1.95, 3.99, 43.09], [3.92, 1.29, 42.95], [1.96, 1.3, 40.27], [3.93, 4.01, 40.47], [1.95, 4.01, 37.59], [3.92, 1.3, 37.59], [1.96, 1.44, 34.81], [3.93, 3.97, 34.16], [1.95, 4.53, 31.19], [3.93, 1.35, 32.24], [1.95, 14.81, 43.09], [3.92, 12.11, 42.95], [1.96, 12.12, 40.27], [3.93, 14.83, 40.47], [1.95, 14.82, 37.59], [3.92, 12.12, 37.59], [1.96, 12.03, 34.92], [3.93, 14.82, 34.84], [1.96, 14.9, 31.94], [3.92, 12.24, 32.38]], "relaxed_positions_A": [[0.01, 6.08, 7.31], [1.98, 6.08, 8.36], [0.01, 4.11, 8.73], [0.01, 16.16, 8.73], [1.97, 2.01, 9.26], [0.0, 2.03, 10.01], [1.97, 6.08, 10.71], [0.01, 6.08, 11.79], [1.97, 4.08, 12.11], [1.97, 16.19, 12.12], [3.93, 2.02, 12.34], [1.97, 2.03, 13.43], [3.93, 6.08, 14.06], [1.97, 6.08, 15.15], [0.0, 4.06, 15.43], [0.0, 0.0, 15.43], [1.97, 2.03, 15.7], [0.0, 2.03, 16.79], [1.97, 6.08, 17.42], [0.0, 6.08, 18.51], [1.97, 4.06, 18.78], [1.97, 0.0, 18.78], [0.0, 2.03, 19.06], [1.97, 2.03, 20.15], [0.0, 6.08, 20.78], [1.97, 6.08, 21.87], [0.0, 4.06, 22.14], [0.0, 0.0, 22.14], [1.97, 2.03, 22.42], [0.0, 2.03, 23.51], [1.97, 6.08, 24.14], [3.93, 6.08, 25.2], [1.96, 3.97, 25.42], [1.96, 16.16, 25.67], [3.93, 2.01, 25.82], [1.96, 2.0, 26.98], [-0.0, 6.75, 27.38], [1.96, 6.67, 28.27], [3.93, 4.26, 27.52], [3.93, 16.17, 29.73], [1.96, 1.69, 29.49], [3.93, 3.12, 29.78], [0.01, 14.19, 7.31], [1.98, 14.19, 8.36], [0.01, 12.23, 8.73], [0.01, 8.04, 8.73], [1.97, 10.12, 9.26], [0.0, 10.14, 10.01], [1.97, 14.2, 10.71], [0.01, 14.19, 11.79], [1.97, 12.19, 12.11], [1.97, 8.08, 12.12], [3.93, 10.14, 12.34], [1.97, 10.14, 13.43], [3.93, 14.2, 14.06], [1.97, 14.2, 15.15], [0.0, 12.17, 15.43], [0.0, 8.11, 15.43], [1.97, 10.14, 15.7], [0.0, 10.14, 16.79], [1.97, 14.2, 17.42], [0.0, 14.2, 18.51], [1.97, 12.17, 18.78], [1.97, 8.11, 18.78], [0.0, 10.14, 19.06], [1.97, 10.14, 20.15], [0.0, 14.2, 20.78], [1.97, 14.2, 21.87], [0.0, 12.17, 22.14], [0.0, 8.11, 22.14], [1.97, 10.14, 22.42], [0.0, 10.14, 23.51], [1.97, 14.2, 24.14], [3.93, 14.22, 25.24], [1.97, 12.3, 25.65], [1.97, 8.18, 25.43], [3.93, 10.22, 25.76], [1.97, 10.21, 26.81], [3.93, 14.38, 27.5], [1.96, 15.03, 28.39], [3.93, 13.26, 29.79], [-0.0, 7.18, 29.98], [1.96, 9.96, 28.99], [3.93, 9.93, 30.01], [1.96, 9.38, 42.97], [3.92, 6.67, 42.83], [1.96, 6.68, 40.15], [3.93, 9.39, 40.35], [1.96, 9.39, 37.47], [3.92, 6.69, 37.47], [1.96, 6.43, 34.96], [3.93, 9.23, 34.78], [1.96, 9.35, 31.96], [3.93, 6.79, 32.62], [1.96, 3.97, 42.97], [3.92, 1.26, 42.83], [1.96, 1.28, 40.15], [3.93, 3.98, 40.35], [1.96, 3.98, 37.47], [3.92, 1.28, 37.47], [1.96, 1.48, 34.72], [3.93, 3.97, 34.01], [1.96, 4.53, 31.21], [3.93, 1.31, 32.19], [1.96, 14.78, 42.97], [3.92, 12.08, 42.83], [1.96, 12.09, 40.15], [3.93, 14.8, 40.35], [1.96, 14.8, 37.47], [3.92, 12.1, 37.47], [1.96, 12.03, 34.81], [3.93, 14.78, 34.78], [1.96, 14.83, 31.93], [3.93, 12.25, 32.34]], "largest_force_eV_per_A": 0.022}, "notes_on_the_results": {"warnings": ["The Fermi level has reached r²SCAN's own valence band, whose carriers hold it back, so the barriers are less sure. The edges are read just behind the relaxed atoms.", "The joined cell has rearranged, moving an atom of Ag in AgCuS by 1.5 Å, and another search could end elsewhere.", "The crystals have begun to react or mix, and the values include that. These atoms have lost at least half of their shortest bonds to their own crystal, and are bonded to the other: 2 Ag of AgCuS (from S to Hg)."]}, "run_times": ["structure search with the learned potential PET-MAD and D3 (114 atoms): 178 s on 16 vCPUs (Intel Xeon).", "r²SCAN+rVV10 potentials and edges of a bulk crystal in our DFT code (6 atoms): 9 s on 16 vCPUs (AMD EPYC).", "HSE06 band edges of a bulk crystal in our DFT code (6 atoms): 13 s on 16 vCPUs (AMD EPYC).", "r²SCAN+rVV10 relaxation of a slab in our DFT code, 3 runs (30 to 114 atoms): 71 to 787 s each on 16 vCPUs (Intel Xeon).", "r²SCAN+rVV10 single point of a slab in our DFT code, 3 runs (30 to 114 atoms): 28 to 354 s each on 16 vCPUs (Intel Xeon)."]}